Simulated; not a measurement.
{"material": "4H SiC(11-20) on P4₂/nmc ZrO₂(001)", "family": "junctions of semiconductors and insulators", "design": {"substrate": "ZrO2 P4_2/nmc", "film": "SiC 4H", "fit": 1}, "method": "One abrupt interface between two stoichiometric slabs in vacuum, at 0 K, with the film strained to the substrate. Indices are on the axes of each space group's standard setting. Each crystal was relaxed beforehand in r²SCAN+rVV10 in VASP. The learned potential PET-MAD ranked its faces and endings, and with D3 chose the arrangement, and but for magnetic metals and some other magnets set the film's thinning and inner displacements and each slab's far face, which DFT holds as they are. r²SCAN+rVV10 in our DFT code (PAW, 480 eV, dipole correction) relaxed up to 6 Å on each side of the interface, and the same atoms of each slab alone, for up to three pairs of endings. The values are those of the pair with the highest work of separation less the cost of its two cuts, which is the potential's less what the bare slabs gain in DFT. Band edges are those of the unstrained bulk crystals in HSE06, plus any spin–orbit shift from r²SCAN in VASP, lined up by the atoms' potentials in each slab's middle, and followed to the interface along any field there.", "check_against_measurements": {"summary": "The valence offsets were compared with published measurements on 103 pairs, whatever face was measured, and the conduction offsets on 40, many of them derived from measured gaps. They were 0.91 and 0.93 eV off (root mean square). Half of the valence offsets were within 0.38 eV, but 19 missed by over 1 eV, and the worst by 3.9 eV. Sorted afterwards, those with a face that is said to be made neutral by a partly filled plane, or with a warning of a field, did no better than predicting no change, and those with a gap of over 6 eV were about 1.2 eV off. The work and the dipole are unchecked. About a fifth of the library was added after this comparison: most of its magnets, ordered alloys and semimetals, every crystal of over 24 atoms, and those with Pr, Nd or a noble gas.", "properties": {"valence offset": {"bar": "missed, with a mean error in a change of 0.92 eV, against a bar of 0.35 and 1.76 for predicting no change", "least_change_taken_as_resolved": "0.95 eV"}, "conduction offset": {"bar": "missed, with a mean error in a change of 0.70 eV, against a bar of 0.35 and 1.42 for predicting no change", "least_change_taken_as_resolved": "0.95 eV"}}}, "warnings": ["Nothing tests how far the two crystals would react in time, or whether this interface could be grown. Other faces, endings or oxygen contents can give very different values."], "caution": "Some of these results are doubtful; see the notes after them.", "substrate": {"formula": "ZrO2", "space_group": "P4_2/nmc", "lattice_lengths_A": [3.596, 3.596, 5.201], "face": "(001)", "cells_in_the_ending": 1, "outer_planes_before_relaxing": "O, Zr at 1.0 Å, O at 2.1 Å, O at 2.6 Å", "on_the_relaxed_bare_face": "each element's outermost atom lies at a depth of 0.0 Å for O and 0.9 Å for Zr", "hse06_gap_eV": 5.69, "r2scan_rvv10_gap_without_spin_orbit_coupling_eV": 4.58, "spin_orbit_coupling_included": true, "bare_ionisation_energy_eV": 8.89, "bare_electron_affinity_eV": 3.2}, "film": {"formula": "SiC", "space_group": "P6_3mc (4H)", "lattice_lengths_A": [3.074, 3.074, 10.063], "face": "(11-20)", "cells_in_the_ending": 1, "outer_planes_before_relaxing": "Si₄C₄, Si₄C₄ at 1.5 Å", "on_the_relaxed_bare_face": "each element's outermost atom lies at a depth of 0.0 Å for C and 0.2 Å for Si", "note": "The lattice lengths are the unstrained crystal's, and the bare levels the strained film's.", "hse06_gap_eV": 3.14, "r2scan_rvv10_gap_without_spin_orbit_coupling_eV": 2.57, "spin_orbit_coupling_included": false, "bare_ionisation_energy_eV": 6.47, "bare_electron_affinity_eV": 3.32}, "fit": "1 cell of SiC(11-20) on 4 of ZrO₂(001), with [1-100] along [110], in 51.7 Å² and 180 atoms; the film is strained by +1.1% and −4.5% in the plane and +1.1% along its normal", "values": {"valence_offset_eV": 3.04, "conduction_offset_eV": 0.49, "work_of_separation_J_per_m2": 3.83, "shortest_distance_across_A": 1.67, "interface_dipole_eV": 0.61, "alignment": "staggered (type II), with the lower conduction edge in ZrO₂ and the higher valence edge in SiC"}, "standard_errors": {}, "definitions": {"valence_offset_eV": "The film's valence edge less the substrate's.", "conduction_offset_eV": "The film's conduction edge less the substrate's.", "work_of_separation_J_per_m2": "The energy to part the interface into two relaxed slabs, with the film still strained.", "shortest_distance_across_A": "The shortest distance between an atom of the substrate and one of the film.", "interface_dipole_eV": "How far joining raises the film's levels against the substrate's, from where a common vacuum level puts them."}, "search": ["the learned potential PET-MAD, with D3's dispersion, relaxed 32 placings, and has a work of separation of 3.95 J/m² for this one", "ZrO₂ ends, before relaxing and in one cell of its face, in O, Zr at 1.0 Å, O at 2.1 Å, O at 2.6 Å", "SiC ends, before relaxing and in one cell of its face, in Si₄C₄, Si₄C₄ at 1.5 Å"], "other_endings": [], "bonding": "shortest distance across 1.67 Å (Si–O, the film's atom first); contacts within 1.17 times their covalent radii and 0.7 Å of both atoms' shortest: Si–O 7.7 per nm² at 1.67–1.69 Å, C–Zr 7.7 per nm² at 2.26–2.41 Å", "structure": {"cell_A": [[3.596, 3.596, 0.0], [-7.192, 7.192, 0.0], [0.0, 0.0, 50.4]], "symbols": "O Zr O O Zr O O Zr O O Zr O O Zr O O Zr O O Zr O O Zr O O Zr O O Zr O O Zr O O Zr O O Zr O O Zr O O Zr O O Zr O O Zr O O Zr O O Zr O O Zr O O Zr O O Zr O O Zr O O Zr O O Zr O O Zr O O Zr O O Zr O Si Si Si Si C C C C Si Si Si Si C C C C Si Si Si Si C C C C Si Si Si Si C C C C Si Si Si Si C C C C Si Si Si Si C C C C Si Si Si Si C C C C Si Si Si Si C C C C Si Si Si Si C C C C Si Si Si Si C C C C Si Si Si Si C C C C Si Si Si Si C C C C", "substrate_atoms": 84, "positions_from_the_learned_potential_A": [[-1.82, 3.6, 7.3], [-1.81, 5.4, 8.25], [-3.61, 5.4, 9.19], [-1.81, 3.6, 9.92], [-0.02, 7.19, 10.89], [-3.6, 5.4, 11.89], [-1.8, 3.6, 12.5], [-1.8, 5.39, 13.51], [-3.6, 5.39, 14.55], [-1.8, 3.6, 15.07], [-3.6, 3.6, 16.11], [-3.6, 5.39, 17.15], [-1.8, 3.6, 17.67], [-1.8, 5.39, 18.71], [-3.59, 5.48, 19.78], [-1.82, 3.63, 20.2], [0.0, 7.06, 21.31], [-3.59, 5.29, 22.38], [-1.85, 3.42, 22.62], [-1.89, 5.19, 23.76], [-3.65, 4.18, 24.67], [-1.82, 7.2, 7.3], [-1.81, 9.0, 8.25], [-3.61, 9.0, 9.19], [-1.81, 7.2, 9.92], [-3.61, 7.19, 10.89], [-3.6, 8.99, 11.89], [-1.8, 7.19, 12.5], [-5.39, 5.39, 13.51], [-3.6, 8.99, 14.55], [-1.8, 7.19, 15.07], [-3.6, 7.19, 16.11], [-3.6, 8.99, 17.15], [-1.8, 7.19, 17.67], [-5.39, 5.39, 18.71], [-3.59, 9.0, 19.78], [-1.77, 7.23, 20.26], [-3.56, 7.16, 21.3], [-3.5, 9.05, 22.37], [-1.88, 7.06, 22.84], [-5.31, 5.36, 23.82], [-3.43, 8.3, 24.75], [-5.41, 7.2, 7.3], [1.78, 1.8, 8.25], [-0.02, 1.81, 9.19], [-5.41, 7.2, 9.92], [3.58, 3.6, 10.89], [-0.01, 1.8, 11.89], [-5.4, 7.19, 12.5], [1.8, 1.8, 13.51], [0.0, 1.8, 14.55], [-5.39, 7.19, 15.07], [0.0, 0.0, 16.11], [0.0, 1.8, 17.15], [-5.39, 7.19, 17.67], [1.8, 1.8, 18.71], [-0.01, 1.84, 19.78], [-5.4, 7.24, 20.29], [0.0, 0.01, 21.27], [0.16, 1.8, 22.37], [-5.17, 7.16, 22.88], [-5.24, 9.01, 23.77], [0.04, 0.71, 24.63], [1.78, 3.6, 7.3], [1.78, 5.4, 8.25], [-0.02, 5.4, 9.19], [1.78, 3.6, 9.92], [-0.02, 3.6, 10.89], [-0.01, 5.4, 11.89], [1.8, 3.6, 12.5], [-1.8, 1.8, 13.51], [0.0, 5.39, 14.55], [1.8, 3.6, 15.07], [0.0, 3.6, 16.11], [0.0, 5.39, 17.15], [1.8, 3.6, 17.67], [-1.8, 1.8, 18.71], [0.01, 5.38, 19.84], [1.81, 3.61, 20.27], [-0.02, 3.57, 21.28], [-0.06, 5.3, 22.53], [1.85, 3.62, 22.83], [-1.62, 1.81, 23.86], [-0.64, 3.58, 24.67], [-1.32, 1.97, 42.86], [-5.2, 5.28, 42.85], [-4.38, 9.73, 42.83], [-2.17, 4.75, 42.83], [-0.25, 0.59, 43.1], [-3.82, 4.21, 43.1], [-3.29, 8.37, 43.02], [-0.81, 3.65, 43.03], [0.26, 3.75, 41.54], [-3.39, 7.3, 41.54], [-6.39, 7.88, 41.56], [-0.33, 6.76, 41.56], [1.54, 2.37, 41.51], [-2.01, 6.01, 41.51], [-5.06, 6.54, 41.51], [1.01, 5.42, 41.51], [-1.54, 1.94, 39.94], [-5.18, 5.49, 39.94], [-4.58, 9.68, 39.93], [-2.13, 4.95, 39.93], [-0.22, 0.58, 39.96], [-3.81, 4.18, 39.96], [-3.26, 8.32, 39.95], [-0.77, 3.62, 39.95], [0.25, 3.74, 38.4], [-3.37, 7.3, 38.4], [-6.38, 7.89, 38.4], [-0.34, 6.74, 38.4], [1.57, 2.38, 38.39], [-2.02, 5.99, 38.39], [-5.05, 6.54, 38.4], [1.02, 5.41, 38.4], [-1.55, 1.93, 36.84], [-5.17, 5.51, 36.84], [-4.58, 9.69, 36.85], [-2.14, 4.94, 36.84], [-0.22, 0.58, 36.85], [-3.82, 4.18, 36.84], [-3.25, 8.34, 36.84], [-0.78, 3.61, 36.84], [0.25, 3.73, 35.29], [-3.37, 7.31, 35.29], [-6.38, 7.89, 35.29], [-0.34, 6.74, 35.29], [1.57, 2.38, 35.29], [-2.02, 5.98, 35.29], [-5.05, 6.54, 35.29], [1.01, 5.41, 35.29], [-1.55, 1.93, 33.74], [-5.17, 5.51, 33.73], [-4.58, 9.69, 33.74], [-2.14, 4.94, 33.73], [-0.22, 0.58, 33.74], [-3.82, 4.18, 33.73], [-3.25, 8.34, 33.74], [-0.78, 3.61, 33.74], [0.25, 3.73, 32.18], [-3.37, 7.31, 32.18], [-6.38, 7.89, 32.18], [-0.34, 6.74, 32.18], [1.57, 2.38, 32.18], [-2.02, 5.98, 32.18], [-5.05, 6.54, 32.18], [1.01, 5.41, 32.18], [-1.55, 1.94, 30.62], [-5.17, 5.5, 30.62], [-4.58, 9.69, 30.63], [-2.13, 4.95, 30.62], [-0.23, 0.58, 30.64], [-3.81, 4.19, 30.63], [-3.25, 8.33, 30.64], [-0.78, 3.61, 30.63], [0.25, 3.73, 29.08], [-3.38, 7.29, 29.09], [-6.38, 7.88, 29.09], [-0.32, 6.76, 29.07], [1.57, 2.37, 29.08], [-2.0, 6.0, 29.06], [-5.06, 6.53, 29.07], [1.02, 5.41, 29.07], [-1.55, 1.95, 27.49], [-5.18, 5.49, 27.49], [-4.59, 9.67, 27.5], [-2.1, 4.99, 27.47], [-0.26, 0.57, 27.57], [-3.78, 4.22, 27.53], [-3.26, 8.32, 27.55], [-0.79, 3.63, 27.54], [0.31, 3.72, 26.03], [-3.42, 7.24, 26.04], [-6.36, 7.86, 26.09], [-0.28, 6.77, 26.0], [1.56, 2.36, 25.99], [-1.97, 6.06, 25.9], [-5.08, 6.5, 25.95], [1.02, 5.42, 25.93]], "relaxed_positions_A": [[-1.82, 3.6, 7.3], [-1.81, 5.4, 8.25], [-3.61, 5.4, 9.19], [-1.81, 3.6, 9.92], [-0.02, 7.19, 10.89], [-3.6, 5.4, 11.89], [-1.8, 3.6, 12.5], [-1.8, 5.39, 13.51], [-3.6, 5.39, 14.55], [-1.8, 3.6, 15.07], [-3.6, 3.6, 16.11], [-3.6, 5.39, 17.15], [-1.8, 3.6, 17.67], [-1.8, 5.39, 18.71], [-3.59, 5.49, 19.75], [-1.83, 3.62, 20.19], [-0.01, 7.04, 21.34], [-3.59, 5.27, 22.35], [-1.86, 3.37, 22.61], [-1.89, 5.16, 23.77], [-3.65, 4.16, 24.64], [-1.82, 7.2, 7.3], [-1.81, 9.0, 8.25], [-3.61, 9.0, 9.19], [-1.81, 7.2, 9.92], [-3.61, 7.19, 10.89], [-3.6, 8.99, 11.89], [-1.8, 7.19, 12.5], [-5.39, 5.39, 13.51], [-3.6, 8.99, 14.55], [-1.8, 7.19, 15.07], [-3.6, 7.19, 16.11], [-3.6, 8.99, 17.15], [-1.8, 7.19, 17.67], [-5.39, 5.39, 18.71], [-3.59, 8.99, 19.75], [-1.76, 7.21, 20.24], [-3.56, 7.15, 21.3], [-3.5, 9.04, 22.34], [-1.89, 7.05, 22.82], [-5.31, 5.35, 23.83], [-3.43, 8.3, 24.73], [-5.41, 7.2, 7.3], [1.78, 1.8, 8.25], [-0.02, 1.81, 9.19], [-5.41, 7.2, 9.92], [3.58, 3.6, 10.89], [-0.01, 1.8, 11.89], [-5.4, 7.19, 12.5], [1.8, 1.8, 13.51], [0.0, 1.8, 14.55], [-5.39, 7.19, 15.07], [0.0, 0.0, 16.11], [0.0, 1.8, 17.15], [-5.39, 7.19, 17.67], [1.8, 1.8, 18.71], [-0.02, 1.83, 19.75], [-5.4, 7.23, 20.26], [0.01, 0.0, 21.28], [0.18, 1.79, 22.33], [-5.18, 7.14, 22.86], [-5.24, 9.01, 23.77], [0.06, 0.72, 24.62], [1.78, 3.6, 7.3], [1.78, 5.4, 8.25], [-0.02, 5.4, 9.19], [1.78, 3.6, 9.92], [-0.02, 3.6, 10.89], [-0.01, 5.4, 11.89], [1.8, 3.6, 12.5], [-1.8, 1.8, 13.51], [0.0, 5.39, 14.55], [1.8, 3.6, 15.07], [0.0, 3.6, 16.11], [0.0, 5.39, 17.15], [1.8, 3.6, 17.67], [-1.8, 1.8, 18.71], [0.0, 5.36, 19.81], [1.81, 3.59, 20.25], [-0.03, 3.56, 21.29], [-0.09, 5.28, 22.51], [1.85, 3.62, 22.81], [-1.6, 1.79, 23.9], [-0.63, 3.57, 24.67], [-1.32, 1.97, 42.87], [-5.2, 5.28, 42.87], [-4.38, 9.73, 42.85], [-2.17, 4.75, 42.85], [-0.25, 0.6, 43.11], [-3.82, 4.22, 43.11], [-3.28, 8.37, 43.04], [-0.81, 3.65, 43.04], [0.26, 3.76, 41.55], [-3.39, 7.3, 41.55], [-6.39, 7.89, 41.58], [-0.32, 6.76, 41.57], [1.55, 2.38, 41.53], [-2.01, 6.02, 41.52], [-5.06, 6.55, 41.53], [1.01, 5.43, 41.53], [-1.53, 1.95, 39.95], [-5.17, 5.5, 39.95], [-4.58, 9.69, 39.95], [-2.12, 4.95, 39.95], [-0.22, 0.59, 39.98], [-3.81, 4.19, 39.98], [-3.26, 8.33, 39.97], [-0.77, 3.63, 39.97], [0.26, 3.74, 38.41], [-3.37, 7.31, 38.41], [-6.38, 7.89, 38.42], [-0.33, 6.75, 38.42], [1.57, 2.39, 38.41], [-2.01, 5.99, 38.41], [-5.05, 6.54, 38.41], [1.02, 5.42, 38.41], [-1.54, 1.94, 36.86], [-5.16, 5.51, 36.86], [-4.57, 9.7, 36.86], [-2.13, 4.94, 36.86], [-0.22, 0.59, 36.86], [-3.82, 4.19, 36.86], [-3.25, 8.34, 36.86], [-0.78, 3.62, 36.86], [0.25, 3.74, 35.31], [-3.37, 7.31, 35.3], [-6.37, 7.9, 35.31], [-0.34, 6.74, 35.3], [1.58, 2.39, 35.31], [-2.02, 5.98, 35.3], [-5.04, 6.54, 35.3], [1.02, 5.41, 35.31], [-1.54, 1.94, 33.75], [-5.16, 5.51, 33.75], [-4.57, 9.7, 33.75], [-2.13, 4.94, 33.75], [-0.22, 0.59, 33.75], [-3.82, 4.19, 33.75], [-3.25, 8.34, 33.75], [-0.78, 3.62, 33.75], [0.25, 3.74, 32.2], [-3.37, 7.31, 32.2], [-6.37, 7.9, 32.2], [-0.34, 6.74, 32.19], [1.58, 2.39, 32.2], [-2.02, 5.98, 32.19], [-5.04, 6.54, 32.2], [1.02, 5.41, 32.2], [-1.54, 1.94, 30.64], [-5.17, 5.51, 30.64], [-4.58, 9.69, 30.64], [-2.13, 4.95, 30.63], [-0.22, 0.59, 30.65], [-3.81, 4.19, 30.64], [-3.25, 8.34, 30.65], [-0.78, 3.62, 30.64], [0.25, 3.74, 29.1], [-3.37, 7.3, 29.1], [-6.38, 7.89, 29.11], [-0.32, 6.76, 29.09], [1.57, 2.38, 29.09], [-2.0, 6.0, 29.07], [-5.05, 6.53, 29.08], [1.02, 5.42, 29.08], [-1.55, 1.95, 27.51], [-5.18, 5.49, 27.51], [-4.58, 9.68, 27.52], [-2.1, 4.99, 27.48], [-0.25, 0.57, 27.57], [-3.78, 4.21, 27.53], [-3.26, 8.32, 27.55], [-0.78, 3.63, 27.54], [0.3, 3.72, 26.05], [-3.42, 7.25, 26.04], [-6.35, 7.87, 26.1], [-0.28, 6.77, 26.01], [1.57, 2.37, 25.99], [-1.97, 6.06, 25.9], [-5.08, 6.5, 25.94], [1.01, 5.41, 25.94]], "largest_force_eV_per_A": 0.07}, "notes_on_the_results": {"warnings": ["The joined cell has rearranged, moving an atom of O in ZrO₂ by 2.0 Å, and another search could end elsewhere."]}, "run_times": ["structure search with the learned potential PET-MAD and D3 (180 atoms): 745 s on 16 vCPUs (AMD EPYC).", "r²SCAN+rVV10 potentials and edges of a bulk crystal in our DFT code, 2 runs (6 to 8 atoms): 4 to 9 s each on 16 vCPUs (AMD EPYC).", "HSE06 band edges of a bulk crystal in our DFT code, 2 runs (6 to 8 atoms): 6 s each on 16 vCPUs (AMD EPYC).", "r²SCAN+rVV10 relaxation of a slab in our DFT code, 3 runs (84 to 180 atoms): 51 to 626 s each on 16 vCPUs (AMD EPYC, Intel Xeon).", "r²SCAN+rVV10 single point of a slab in our DFT code, 3 runs (84 to 180 atoms): 18 to 89 s each on 16 vCPUs (AMD EPYC)."]}